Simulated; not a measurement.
{"formula": "KTlTeSe4", "space_group": "Cm", "property": "band gap", "method": {"name": "HSE06, without phonons or spin–orbit coupling, but for the values that name the coupling", "program": "dft", "known_error": "In our tests on 150 semiconductors to which it gave 1 to 4 eV, HSE06 missed the measured gap by 0.3 eV on average, and was up to about 1 eV too narrow in ionic ones."}, "notes": ["HSE06's band edges were sought on its k-mesh, at points where the ground state's bands lie at or near their edges, and where its own levels pointed to a narrower gap. So a place that symmetry doesn't fix is usually taken from those bands, and is only rough.", "The change that spin–orbit coupling makes to the gap is from HSE06 made self-consistent with it.", "In our tests on 16 gaps under 4 eV, HSE06 with the coupling was 0.2 eV narrower than measured on average, and it can be 1 eV narrower in an ionic crystal.", "Coordinates of k are in the reciprocal axes of the conventional cell."], "structure": {"cell": {"a": 10.56, "b": 8.381, "c": 5.172, "beta": 116.09}, "sites": [["K", "2a", 0, 0, 0], ["Tl", "2a", 0.3572, 0, 0.6636], ["Te", "2a", 0.6732, 0, 0.3159], ["Se", "4b", 0.0794, 0.2597, 0.5747], ["Se", "4b", 0.2603, 0.2548, 0.0566]], "relaxed_in": "r²SCAN+rVV10", "starting_structure": "a guess, made by putting other elements into another crystal's structure, and relaxing or resizing it with learned potentials"}, "values": {"band_gap_eV": 1.23, "gap_type": "indirect", "valence_top_at": "near k = (0.2, 0.37, −0.32)", "conduction_bottom_at": "near k = (0, 0.53, 0.5)", "least_direct_gap_eV": 1.5, "least_direct_gap_at": "near k = (0.45, 0, 0.28)", "band_gap_with_spin_orbit_eV": 1.17, "least_direct_gap_with_spin_orbit_eV": 1.43}, "ground_state": {"method": "r²SCAN+rVV10", "program": "dft", "energy_above_hull_meV_per_atom": 1, "band_gap_eV": 0.81, "band_gap_with_spin_orbit_eV": 0.76, "magnetic_order": "none"}, "run_times": {"this_property": ["HSE06 single point with band energies, 2 runs (7 atoms): 26 s (24 k-points, bands at 3 k-points) and 66 s (90 k-points, bands at 10 k-points) on 16 vCPUs (Intel Xeon).", "HSE06+SOC single point with band energies (7 atoms, 24 k-points, bands at 3 k-points): 2.9 min on 16 vCPUs (Intel Xeon).", "Together these used 71 vCPU-minutes."]}}